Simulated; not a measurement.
{"material": "C2/c Pd₅B₂(201) on I-42m Zr₃GeO₈(103)", "family": "metals on semiconductors and insulators", "design": {"substrate": "Zr3GeO8", "film": "Pd5B2", "fit": 1}, "method": "One abrupt interface between two stoichiometric slabs in vacuum, at 0 K, with the film strained to the substrate. Indices are on the axes of each space group's standard setting. Each crystal was relaxed beforehand in r²SCAN+rVV10 in VASP. The learned potential PET-MAD ranked its faces and endings, and with D3 chose the arrangement, and but for magnetic metals and some other magnets set the film's thinning and inner displacements and each slab's far face, which DFT holds as they are. r²SCAN+rVV10 in our DFT code (PAW, 480 eV, dipole correction) relaxed up to 6 Å on each side of the interface, and the same atoms of each slab alone, for up to three pairs of endings. The values are those of the pair with the highest work of separation less the cost of its two cuts, which is the potential's less what the bare slabs gain in DFT. Band edges are those of the unstrained bulk crystals in HSE06, plus any spin–orbit shift from r²SCAN in VASP, lined up by the atoms' potentials in each slab's middle, and followed to the interface along any field there.", "check_against_measurements": {"summary": "The barriers were compared with published measurements on 249 pairs, whatever face was measured and with a pair's two barriers related by its measured gap, and were 0.45 eV off for electrons and 0.53 for holes (root mean square), with the largest misses on wide gaps. Their differences between two substrates under one metal beat predicting none, though for electrons only narrowly without the gaps of over 5 eV, but those between two metals on one substrate didn't: they were 0.44 eV off against 0.38, though 70% of those measured at 0.2 eV or more had the right sign. The works were compared with those of 62 pairs, mostly from liquid drops on ceramics or glass and then raised by 28% (the median by which the solid metals' calculated surface energies exceed their liquids' measured surface tensions), and were 0.76 J/m² too high on average, most of all on nitrides, SiC and diamond, and their differences were worse than predicting none (1.04 against 0.54 J/m²). The dipole is unchecked. Where two metals' barriers were calculated to differ by 0.65 eV or more, the measured difference was typically a third of that, so a ranking of metals is the calculation's, and may not hold in real contacts. The 25 electron barriers that were calculated at 0.6 eV or less, with 1.5 eV or more for holes, were 0.5 eV too low on average. About a fifth of the library was added after this comparison: most of its magnets, ordered alloys and semimetals, every crystal of over 24 atoms, and those with Pr, Nd or a noble gas. Eleven electron barriers with those metals, seven of them Cr's, were then 0.77 eV off, or 0.43 without Cr on BN, which was 2.2 eV too low. Three more were stopped unfinished.", "properties": {"electron barrier": {"bar": "missed, with an error in a change of substrate of 0.63 eV, against a bar of 0.40 and 1.31 for predicting no change", "least_change_taken_as_resolved": "0.65 eV"}, "hole barrier": {"bar": "missed, with an error in a change of substrate of 0.80 eV, against a bar of 0.40 and 1.71 for predicting no change", "least_change_taken_as_resolved": "0.8 eV"}}, "failed": {"a barrier's change between two metals on one substrate": "an error of 0.44 eV, against a bar of 0.40 and 0.38 for predicting no change", "work of separation": "an error in a change of 1.04 J/m², against a bar of 0.45 and 0.54 for predicting no change"}}, "known_limit": "Against measurements of liquid metals on crystals with a gap, this method's works of separation did worse than predicting no change. They are those of ideal, clean faces, and can be many times the measured ones, above all on diamond, SiC and nitrides. Our DFT code often warns that a k-mesh, which is shifted off Γ, lacks the crystal's symmetry. For 107 bulk crystals with that warning, the HSE06 gaps were within 0.1 eV of VASP's. Its effect on the slabs is untested.", "warnings": ["Nothing tests how far the two crystals would react in time, or whether this interface could be grown. Other faces, endings or oxygen contents can give very different values."], "caution": "Some of these results are doubtful; see the notes after them.", "substrate": {"formula": "Zr3GeO8", "space_group": "I-42m", "lattice_lengths_A": [5.009, 5.009, 10.454], "face": "(103)", "cells_in_the_ending": 1, "outer_planes_before_relaxing": "GeO, O at 0.3 Å, ZrO₂ at 0.8 Å, ZrO₂ at 1.6 Å", "on_the_relaxed_bare_face": "each element's outermost atom lies at a depth of 0.0 Å for O, 0.7 Å for Ge and 1.1 Å for Zr", "hse06_gap_eV": 5.72, "r2scan_rvv10_gap_without_spin_orbit_coupling_eV": 4.58, "spin_orbit_coupling_included": true, "bare_ionisation_energy_eV": 8.79, "bare_electron_affinity_eV": 3.08}, "film": {"formula": "Pd5B2", "space_group": "C2/c", "lattice_lengths_A": [12.818, 4.963, 5.477], "face": "(201)", "cells_in_the_ending": 1, "outer_planes_before_relaxing": "Pd₃B, B at 0.4 Å, Pd at 0.8 Å, Pd at 1.6 Å", "on_the_relaxed_bare_face": "each element's outermost atom lies at a depth of 0.0 Å for Pd and 0.2 Å for B", "note": "The lattice lengths are the unstrained crystal's, and the bare levels the strained film's.", "bare_work_function_eV": 4.81}, "fit": "1 cell of Pd₅B₂(201) on 1 of Zr₃GeO₈(103), with [010] along [010], in 45.8 Å² and 126 atoms; the film is strained by +2.5% and +0.9% in the plane and −1.9% along its normal", "values": {"electron_barrier_eV": 1.75, "hole_barrier_eV": 3.97, "work_of_separation_J_per_m2": 2.15, "shortest_distance_across_A": 1.33, "interface_dipole_eV": -0.01}, "standard_errors": {}, "definitions": {"electron_barrier_eV": "The substrate's conduction edge less the Fermi level.", "hole_barrier_eV": "The Fermi level less the substrate's valence edge.", "work_of_separation_J_per_m2": "The energy to part the interface into two relaxed slabs, with the film still strained.", "shortest_distance_across_A": "The shortest distance between an atom of the substrate and one of the film.", "interface_dipole_eV": "How far joining raises the film's levels against the substrate's, from where a common vacuum level puts them."}, "search": ["the learned potential PET-MAD, with D3's dispersion, relaxed 120 placings of 6 pairs of endings, and has a work of separation of 2.27 J/m² for this one", "Zr₃GeO₈ ends, before relaxing and in one cell of its face, in GeO, O at 0.3 Å, ZrO₂ at 0.8 Å, ZrO₂ at 1.6 Å", "Pd₅B₂ ends, before relaxing and in one cell of its face, in Pd₃B, B at 0.4 Å, Pd at 0.8 Å, Pd at 1.6 Å"], "other_endings": ["in the same DFT with Pd₅B₂ ending in Pd, Pd₃B at 0.5 Å, B at 0.8 Å, Pd at 1.1 Å, which ranks 0.13 J/m² behind: electron barrier 2.45 eV, hole barrier 3.27 eV, dipole −0.69 eV and work of separation 1.93 J/m², with a bare work function of 4.83 eV for Pd₅B₂ and B–O nearest across (its joined cell's furthest atom, of B, moved 1.26 Å; less sure, for a rearranged joined cell and the start of a reaction or of mixing)", "in the same DFT with Zr₃GeO₈ ending in ZrO₂, ZrO₂ at 0.9 Å, ZrO₂ at 1.8 Å, GeO at 2.3 Å, which ranks 0.26 J/m² behind: electron barrier 1.50 eV, hole barrier 4.22 eV, dipole +1.36 eV and work of separation 1.90 J/m², with a bare ionisation energy of 7.67 eV for Zr₃GeO₈ and B–O nearest across (its joined cell's furthest atom, of Pd, moved 0.37 Å)"], "bonding": "shortest distance across 1.33 Å (B–O, the film's atom first); contacts within 1.17 times their covalent radii and 0.7 Å of both atoms' shortest: B–O 4.4 per nm² at 1.33–1.39 Å, Pd–O 2.2 per nm² at 2.20 Å, Pd–Ge 6.5 per nm² at 2.45–2.88 Å, Pd–Zr 4.4 per nm² at 2.98–3.14 Å", "structure": {"cell_A": [[5.009, 0.0, 0.0], [-2.504, 9.153, 0.0], [0.0, 0.0, 46.08]], "symbols": "O O Zr O Zr O Zr O O O Ge O O O Zr O Zr O Zr O O O Ge O O O Zr O Zr O Zr O O O Ge O O O Zr O Zr O Zr O O O Ge O O O Zr O Zr O Zr O O O Ge O O O Zr O Zr O Zr O O O Ge O O O Zr O Zr O Zr O O O Ge O Pd Pd B Pd Pd Pd B Pd Pd B Pd Pd Pd B Pd Pd B Pd Pd Pd B Pd Pd B Pd Pd Pd B Pd Pd B Pd Pd Pd B Pd Pd B Pd Pd Pd B", "substrate_atoms": 84, "positions_from_the_learned_potential_A": [[3.9, 3.36, 7.12], [3.21, 0.07, 7.14], [2.64, 1.9, 7.69], [-1.34, 6.22, 8.18], [-0.11, 7.8, 8.37], [1.05, 0.42, 8.29], [-0.22, 4.39, 8.61], [1.07, 6.04, 8.74], [1.4, 3.06, 8.87], [3.75, 1.91, 9.4], [-0.02, 0.64, 9.65], [1.38, 8.4, 9.81], [-1.09, 7.79, 10.21], [3.51, 4.46, 10.16], [2.48, 6.26, 10.18], [0.95, 1.23, 10.99], [2.43, 2.82, 11.02], [1.13, 4.55, 11.09], [0.06, 8.34, 11.82], [3.43, 1.03, 11.85], [1.57, 7.02, 11.94], [-1.03, 6.24, 12.29], [0.01, 4.84, 12.45], [3.94, 3.43, 12.6], [1.52, 2.65, 12.94], [-1.52, 8.66, 13.07], [0.0, 1.3, 13.16], [1.07, 5.19, 13.82], [2.5, 6.9, 13.87], [1.07, 8.61, 13.93], [2.5, 3.35, 14.59], [3.49, 5.14, 14.68], [4.02, 2.0, 14.81], [1.44, 1.22, 15.15], [-0.0, 8.96, 15.31], [-1.07, 7.54, 15.46], [1.52, 6.76, 15.8], [0.99, 3.62, 15.93], [-0.0, 5.41, 16.02], [3.57, 0.15, 16.68], [0.0, 1.86, 16.74], [3.57, 3.57, 16.79], [2.5, 7.46, 17.45], [0.99, 0.1, 17.54], [-0.99, 6.11, 17.67], [1.44, 5.33, 18.01], [2.5, 3.91, 18.17], [1.44, 2.5, 18.32], [4.02, 1.72, 18.66], [0.99, 7.73, 18.79], [2.5, 0.37, 18.88], [3.57, 4.26, 19.55], [0.0, 5.97, 19.6], [-1.44, 7.68, 19.65], [0.0, 2.42, 20.31], [0.99, 4.21, 20.4], [1.52, 1.07, 20.53], [3.94, 0.29, 20.87], [2.5, 8.03, 21.03], [1.44, 6.61, 21.18], [-0.98, 5.84, 21.54], [3.5, 2.68, 21.69], [2.52, 4.47, 21.69], [-1.45, 8.39, 22.42], [2.51, 0.93, 22.42], [1.08, 2.64, 22.5], [0.02, 6.5, 23.19], [0.99, 8.31, 23.29], [1.57, 5.17, 23.37], [-0.98, 4.43, 23.75], [0.09, 3.02, 23.92], [3.99, 1.63, 24.12], [1.55, 0.82, 24.35], [-1.52, 6.83, 24.53], [2.58, 8.62, 24.52], [1.24, 3.28, 25.24], [2.58, 5.01, 25.26], [0.97, 6.44, 25.55], [2.64, 1.67, 25.9], [3.57, 3.39, 26.17], [1.24, 9.04, 26.05], [-1.2, 8.66, 26.66], [0.5, 7.53, 26.91], [3.32, 5.86, 27.08], [-1.73, 7.91, 38.96], [-0.17, 1.35, 38.23], [-0.74, 6.56, 37.82], [2.29, 2.92, 37.92], [0.69, 8.22, 37.71], [-0.24, 4.47, 37.83], [1.72, 0.91, 37.61], [2.29, 5.88, 37.33], [-1.76, 8.57, 36.35], [1.34, 4.22, 36.47], [3.06, 1.13, 35.95], [-0.07, 6.27, 35.82], [0.54, 2.41, 35.84], [1.27, 8.26, 35.64], [3.16, 4.02, 35.36], [2.28, 6.67, 34.5], [4.22, 2.52, 34.18], [-0.12, 8.3, 34.02], [0.6, 4.33, 33.95], [4.87, 0.44, 33.93], [-0.8, 6.25, 33.74], [2.27, 2.05, 33.45], [3.21, 4.7, 32.65], [1.24, 0.52, 32.28], [0.6, 6.28, 32.05], [-0.15, 2.44, 32.08], [-1.86, 7.62, 31.97], [1.25, 4.26, 31.86], [3.2, 0.01, 31.54], [2.31, 2.7, 30.8], [1.62, 7.54, 30.51], [0.02, 4.29, 30.08], [0.55, 0.58, 30.23], [2.49, 5.55, 30.14], [4.22, 2.36, 29.86], [-0.18, 7.05, 29.35], [3.01, 0.67, 28.81], [-1.47, 5.5, 28.32], [0.58, 2.17, 28.1], [2.34, 7.78, 28.58], [3.09, 3.39, 28.35], [1.16, 0.2, 27.84]], "relaxed_positions_A": [[3.9, 3.36, 7.12], [3.21, 0.07, 7.14], [2.64, 1.9, 7.69], [-1.34, 6.22, 8.18], [-0.11, 7.8, 8.37], [1.05, 0.42, 8.29], [-0.22, 4.39, 8.61], [1.07, 6.04, 8.74], [1.4, 3.06, 8.87], [3.75, 1.91, 9.4], [-0.02, 0.64, 9.65], [1.38, 8.4, 9.81], [-1.09, 7.79, 10.21], [3.51, 4.46, 10.16], [2.48, 6.26, 10.18], [0.95, 1.23, 10.99], [2.43, 2.82, 11.02], [1.13, 4.55, 11.09], [0.06, 8.34, 11.82], [3.43, 1.03, 11.85], [1.57, 7.02, 11.94], [-1.03, 6.24, 12.29], [0.01, 4.84, 12.45], [3.94, 3.43, 12.6], [1.52, 2.65, 12.94], [-1.52, 8.66, 13.07], [0.0, 1.3, 13.16], [1.07, 5.19, 13.82], [2.5, 6.9, 13.87], [1.07, 8.61, 13.93], [2.5, 3.35, 14.59], [3.49, 5.14, 14.68], [4.02, 2.0, 14.81], [1.44, 1.22, 15.15], [0.0, 8.96, 15.31], [-1.07, 7.54, 15.46], [1.52, 6.76, 15.8], [0.99, 3.62, 15.93], [0.0, 5.41, 16.02], [3.57, 0.15, 16.68], [0.0, 1.86, 16.74], [3.57, 3.57, 16.79], [2.5, 7.46, 17.45], [0.99, 0.1, 17.54], [-0.99, 6.11, 17.67], [1.44, 5.33, 18.01], [2.5, 3.91, 18.17], [1.44, 2.5, 18.32], [4.02, 1.72, 18.66], [0.99, 7.73, 18.79], [2.5, 0.37, 18.88], [3.57, 4.26, 19.55], [0.0, 5.97, 19.6], [-1.44, 7.68, 19.65], [0.0, 2.42, 20.31], [0.99, 4.21, 20.4], [1.52, 1.07, 20.53], [3.94, 0.29, 20.87], [2.5, 8.03, 21.03], [1.44, 6.61, 21.18], [-0.98, 5.84, 21.54], [3.48, 2.69, 21.65], [2.51, 4.49, 21.72], [-1.44, 8.38, 22.4], [2.5, 0.93, 22.44], [1.05, 2.64, 22.49], [-0.01, 6.52, 23.22], [0.98, 8.31, 23.28], [1.51, 5.17, 23.36], [-1.04, 4.42, 23.73], [0.04, 3.02, 23.91], [3.95, 1.63, 24.1], [1.51, 0.83, 24.33], [-1.58, 6.82, 24.51], [2.54, 8.63, 24.57], [1.18, 3.28, 25.23], [2.53, 5.01, 25.28], [0.92, 6.47, 25.52], [2.56, 1.66, 25.91], [3.51, 3.38, 26.15], [1.19, 9.06, 26.03], [-1.25, 8.71, 26.63], [0.5, 7.53, 26.95], [3.26, 5.84, 27.07], [-1.75, 7.79, 38.95], [-0.18, 1.23, 38.23], [-0.75, 6.45, 37.82], [2.28, 2.81, 37.91], [0.67, 8.11, 37.7], [-0.26, 4.36, 37.82], [1.7, 0.79, 37.61], [2.27, 5.77, 37.33], [-1.78, 8.46, 36.35], [1.32, 4.1, 36.46], [3.04, 1.02, 35.94], [-0.09, 6.16, 35.82], [0.52, 2.29, 35.83], [1.25, 8.15, 35.64], [3.14, 3.91, 35.35], [2.26, 6.56, 34.49], [4.2, 2.4, 34.17], [-0.14, 8.18, 34.01], [0.59, 4.22, 33.94], [4.85, 0.33, 33.93], [-0.82, 6.14, 33.73], [2.25, 1.94, 33.44], [3.19, 4.57, 32.65], [1.23, 0.39, 32.28], [0.6, 6.19, 32.07], [-0.15, 2.31, 32.08], [-1.88, 7.5, 31.97], [1.25, 4.14, 31.89], [3.18, -0.09, 31.54], [2.27, 2.6, 30.74], [1.6, 7.41, 30.52], [-0.0, 4.23, 30.13], [0.53, 0.48, 30.22], [2.49, 5.43, 30.13], [4.21, 2.25, 29.95], [-0.2, 6.97, 29.41], [3.01, 0.58, 28.82], [-1.46, 5.43, 28.3], [0.71, 2.16, 28.19], [2.34, 7.67, 28.57], [3.22, 3.3, 28.32], [1.1, 0.15, 27.87]], "largest_force_eV_per_A": 0.073}, "notes_on_the_results": {"warnings": ["The crystals have begun to react or mix, and the values include that. These atoms have lost at least half of their shortest bonds to their own crystal, and are bonded to the other: 1 O of Zr₃GeO₈ (from Ge to B)."]}, "run_times": ["structure search with the learned potential PET-MAD and D3 (126 atoms): 729 s on 16 vCPUs (AMD EPYC).", "r²SCAN+rVV10 potentials and edges of a bulk crystal in our DFT code (12 atoms): 9 s on 16 vCPUs (Intel Xeon).", "HSE06 band edges of a bulk crystal in our DFT code (12 atoms): 13 s on 16 vCPUs (AMD EPYC).", "r²SCAN+rVV10 relaxation of a slab in our DFT code, 7 runs (42 to 126 atoms): 63 to 1,113 s each on 16 vCPUs (Intel Xeon).", "r²SCAN+rVV10 single point of a slab in our DFT code, 7 runs (42 to 126 atoms): 64 to 839 s each on 16 vCPUs (Intel Xeon)."]}